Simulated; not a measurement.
{"series": "Local modes of C on a site of N paired with another defect, in cubic BN", "what_changes": "the partner, with the pair's charge", "about": "These values are gathered from the members' own records, and the series may have further members that aren't given here. A pair of members is compared in the methods that have both. The methods disagree on it if two put it in opposite orders, each by more than any stated margin, and it's otherwise too close to tell if one is within that margin. Signs are counted likewise. A percentage is null where the mean size is within the margin. Agreement between methods doesn't show that they're right.", "quantities": [{"quantity": "the harmonic wavenumber of the highest local vibrational mode of the defect's light atoms and their neighbours, in cm⁻¹", "methods_and_checks": ["Plane-wave PAW DFT in VASP, by finite displacements, in cells of 64 to 224 sites. Each method relaxes the defect itself, on one fixed lattice. A mode counts as local only outside the host's phonon bands, so a defect with none may still vibrate faster than one whose mode lies in a gap between them. Another method's value is for the mode that is highest in r²SCAN, though it may not be that method's own highest. It's r²SCAN's value times their ratio, which may be from a smaller cell or fewer k-points. A small v is a vacancy. For modes of heavier atoms, r²SCAN passed a check against 45 measured lines in semiconductors, with none in an oxide. It found no mode for one. Its harmonic values of the rest were 2.0% off on average and 9% at worst, and its changes between defects in one host were 8% off, with the right sign in 269 of the 270 that were over 3%. HSE06 was about 2% off, and PBEsol and RPBE 3 to 4% too low."], "members": [{"member": "C_N–v_B(-1)", "note": "In r²SCAN no such mode was found."}, {"member": "C_N–v_B(-2)", "note": "In r²SCAN no such mode was found."}, {"member": "C_N–v_B(0)", "note": "In r²SCAN no such mode was found."}, {"member": "C_N–v_N(+1)", "note": "In r²SCAN it lies 3% above the host's phonon bands, but so near them that the longest longitudinal optical waves, which the cell lacks, may reach it. The light atom with the largest share is C (42%), which is nearest to B at 1.49 Å and B at 1.55 Å.", "r²SCAN": 1351.0, "HSE06": 1364.0, "PBEsol": 1331.0, "RPBE": 1343.0}, {"member": "C_N–v_N(+2)", "note": "In r²SCAN it lies 6% above the host's phonon bands, but so near them that the longest longitudinal optical waves, which the cell lacks, may reach it. The light atom with the largest share is C (40%), which is nearest to B at 1.48 Å and B at 1.55 Å.", "r²SCAN": 1386.0, "HSE06": 1400.0, "PBEsol": 1368.0, "RPBE": 1381.0}, {"member": "C_N–v_N(0)", "note": "In r²SCAN no such mode was found."}, {"member": "Be_B–C_N(-1)", "note": "In r²SCAN no such mode was found."}, {"member": "Be_B–C_N(0)", "note": "In r²SCAN no such mode was found."}, {"member": "C_N–O_N(+1)", "note": "In r²SCAN no such mode was found."}, {"member": "C_N–O_N(0)", "note": "In r²SCAN no such mode was found."}, {"member": "C_N–Mg_B(-1)", "note": "In r²SCAN no such mode was found."}, {"member": "C_N–Mg_B(0)", "note": "In r²SCAN no such mode was found."}, {"member": "C_N–S_N(+1)", "note": "In r²SCAN no such mode was found."}, {"member": "C_N–S_N(0)", "note": "In r²SCAN no such mode was found."}], "agreement": {"margin": 10.0, "all methods": {"on_each_member's_sign": {"agree": 2, "disagree": 0}, "on_each_pair's_order": {"agree": 1, "disagree": 0}}, "HSE06 against r²SCAN": {"on_each_member's_sign": {"agree": 2, "disagree": 0}, "on_each_pair's_order": {"agree": 1, "disagree": 0}, "mean_difference": 13.5, "mean_absolute_difference_as_percent_of_the_mean_size": 1.0, "mean_absolute_difference_in_changes_between_members_as_percent_of_their_mean_size": 2.9}, "PBEsol against r²SCAN": {"on_each_member's_sign": {"agree": 2, "disagree": 0}, "on_each_pair's_order": {"agree": 1, "disagree": 0}, "mean_difference": -19.0, "mean_absolute_difference_as_percent_of_the_mean_size": 1.4, "mean_absolute_difference_in_changes_between_members_as_percent_of_their_mean_size": 5.7}, "RPBE against r²SCAN": {"on_each_member's_sign": {"agree": 2, "disagree": 0}, "on_each_pair's_order": {"agree": 1, "disagree": 0}, "mean_difference": -6.5, "mean_absolute_difference_as_percent_of_the_mean_size": 0.5, "mean_absolute_difference_in_changes_between_members_as_percent_of_their_mean_size": 8.6}}}]}